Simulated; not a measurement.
{"series": "Diffusion of Al along the Σ7 (321)[-111] symmetric tilt boundary of metals", "what_changes": "the host", "about": "These values are gathered from the members' own records, and the series may have further members that aren't given here. A pair of members is compared in the methods that have both. The methods disagree on it if two put it in opposite orders, each by more than any stated margin, and it's otherwise too close to tell if one is within that margin. Signs are counted likewise. A percentage is null where the mean size is within the margin. Agreement between methods doesn't show that they're right.", "quantities": [{"quantity": "activation energy in the easiest direction, in eV", "methods_and_checks": ["r²SCAN forms and saddles in the DFT code, from a learned potential's search, with the other methods as single points on those structures, scaled to their own lattices. They're at 0 K, with one defect in a small periodic cell. Each activation energy counts from the lowest state in its own cell, so a boundary that binds the mover can have a higher one than the crystal and still carry more. H, B, C, N and O were made to travel only as interstitials. This sort missed its lab check, of activation energies in metals. Differences between guests in one metal were off by 0.41 eV, or 148% of their measured size. Differences between metals' self-diffusion were off by 0.50 eV, or 54% of their measured size. Most guests' measurements are of the triple product, which includes segregation, and were compared with the route's top over the guest in the perfect crystal. The median of three of our higher-energy boundaries stood for a polycrystal. Each was taken in its easiest direction, though a real polycrystal needs the harder ones too."], "members": [{"member": "Cu (fcc)", "r²SCAN": 1.11, "PBEsol": 1.18, "RPBE": 0.94}, {"member": "Mo (bcc)", "r²SCAN": 1.85, "PBEsol": 1.82, "RPBE": 1.69}, {"member": "Rh (fcc)", "r²SCAN": 1.9, "PBEsol": 2.05, "RPBE": 1.73}, {"member": "Ir (fcc)", "r²SCAN": 2.61, "PBEsol": 2.69, "RPBE": 2.38}], "agreement": {"margin": 0.05, "all methods": {"on_each_member's_sign": {"agree": 4, "disagree": 0}, "on_each_pair's_order": {"agree": 5, "disagree": 0, "too_close_to_tell": 1}}, "PBEsol against r²SCAN": {"on_each_member's_sign": {"agree": 4, "disagree": 0}, "on_each_pair's_order": {"agree": 5, "disagree": 0, "too_close_to_tell": 1}, "mean_difference": 0.0675, "mean_absolute_difference_as_percent_of_the_mean_size": 4.4, "mean_absolute_difference_in_changes_between_members_as_percent_of_their_mean_size": 12.1}, "RPBE against r²SCAN": {"on_each_member's_sign": {"agree": 4, "disagree": 0}, "on_each_pair's_order": {"agree": 5, "disagree": 0, "too_close_to_tell": 1}, "mean_difference": -0.183, "mean_absolute_difference_as_percent_of_the_mean_size": 9.8, "mean_absolute_difference_in_changes_between_members_as_percent_of_their_mean_size": 4.6}}}, {"quantity": "segregation energy of the lowest state, in eV (negative where it's bound)", "methods_and_checks": ["r²SCAN forms and saddles in the DFT code, from a learned potential's search, with the other methods as single points on those structures, scaled to their own lattices. They're at 0 K, with one defect in a small periodic cell. Each activation energy counts from the lowest state in its own cell, so a boundary that binds the mover can have a higher one than the crystal and still carry more. H, B, C, N and O were made to travel only as interstitials. This sort missed its lab check, of activation energies in metals. Differences between guests in one metal were off by 0.41 eV, or 148% of their measured size. Differences between metals' self-diffusion were off by 0.50 eV, or 54% of their measured size. Most guests' measurements are of the triple product, which includes segregation, and were compared with the route's top over the guest in the perfect crystal. The median of three of our higher-energy boundaries stood for a polycrystal. Each was taken in its easiest direction, though a real polycrystal needs the harder ones too."], "members": [{"member": "Cu (fcc)", "r²SCAN": -0.13, "PBEsol": -0.18, "RPBE": -0.07}, {"member": "Mo (bcc)", "r²SCAN": -0.4, "PBEsol": -0.34, "RPBE": -0.34}, {"member": "Rh (fcc)", "r²SCAN": -0.12, "PBEsol": -0.19, "RPBE": -0.14}, {"member": "Ir (fcc)", "r²SCAN": -0.08, "PBEsol": -0.18, "RPBE": -0.12}], "agreement": {"margin": 0.05, "all methods": {"on_each_member's_sign": {"agree": 4, "disagree": 0}, "on_each_pair's_order": {"agree": 3, "disagree": 0, "too_close_to_tell": 3}}, "PBEsol against r²SCAN": {"on_each_member's_sign": {"agree": 4, "disagree": 0}, "on_each_pair's_order": {"agree": 3, "disagree": 0, "too_close_to_tell": 3}, "mean_difference": -0.04, "mean_absolute_difference_as_percent_of_the_mean_size": 38.4, "mean_absolute_difference_in_changes_between_members_as_percent_of_their_mean_size": 51.5}, "RPBE against r²SCAN": {"on_each_member's_sign": {"agree": 4, "disagree": 0}, "on_each_pair's_order": {"agree": 3, "disagree": 0, "too_close_to_tell": 3}, "mean_difference": 0.015, "mean_absolute_difference_as_percent_of_the_mean_size": 24.7, "mean_absolute_difference_in_changes_between_members_as_percent_of_their_mean_size": 39.2}}}, {"quantity": "activation energy in the easiest direction less the perfect crystal's, in eV", "methods_and_checks": ["r²SCAN forms and saddles in the DFT code, from a learned potential's search, with the other methods as single points on those structures, scaled to their own lattices. They're at 0 K, with one defect in a small periodic cell. Each activation energy counts from the lowest state in its own cell, so a boundary that binds the mover can have a higher one than the crystal and still carry more. H, B, C, N and O were made to travel only as interstitials. This sort missed its lab check, of activation energies in metals. Differences between guests in one metal were off by 0.41 eV, or 148% of their measured size. Differences between metals' self-diffusion were off by 0.50 eV, or 54% of their measured size. Most guests' measurements are of the triple product, which includes segregation, and were compared with the route's top over the guest in the perfect crystal. The median of three of our higher-energy boundaries stood for a polycrystal. Each was taken in its easiest direction, though a real polycrystal needs the harder ones too."], "members": [{"member": "Cu (fcc)", "r²SCAN": -0.77, "PBEsol": -0.8, "RPBE": -0.7}, {"member": "Mo (bcc)", "r²SCAN": -2.6, "PBEsol": -2.45, "RPBE": -2.3}, {"member": "Rh (fcc)", "r²SCAN": -1.57, "PBEsol": -1.76, "RPBE": -1.48}, {"member": "Ir (fcc)", "r²SCAN": -1.49, "PBEsol": -1.75, "RPBE": -1.47}], "agreement": {"margin": 0.05, "all methods": {"on_each_member's_sign": {"agree": 4, "disagree": 0}, "on_each_pair's_order": {"agree": 5, "disagree": 0, "too_close_to_tell": 1}}, "PBEsol against r²SCAN": {"on_each_member's_sign": {"agree": 4, "disagree": 0}, "on_each_pair's_order": {"agree": 5, "disagree": 0, "too_close_to_tell": 1}, "mean_difference": -0.0825, "mean_absolute_difference_as_percent_of_the_mean_size": 9.8, "mean_absolute_difference_in_changes_between_members_as_percent_of_their_mean_size": 25.0}, "RPBE against r²SCAN": {"on_each_member's_sign": {"agree": 4, "disagree": 0}, "on_each_pair's_order": {"agree": 5, "disagree": 0, "too_close_to_tell": 1}, "mean_difference": 0.12, "mean_absolute_difference_as_percent_of_the_mean_size": 7.5, "mean_absolute_difference_in_changes_between_members_as_percent_of_their_mean_size": 15.4}}}, {"quantity": "activation energy of that mover's dilute flux in the easiest direction less the perfect crystal's, in eV (with the segregation energy counted)", "methods_and_checks": ["r²SCAN forms and saddles in the DFT code, from a learned potential's search, with the other methods as single points on those structures, scaled to their own lattices. They're at 0 K, with one defect in a small periodic cell. Each activation energy counts from the lowest state in its own cell, so a boundary that binds the mover can have a higher one than the crystal and still carry more. H, B, C, N and O were made to travel only as interstitials. This sort missed its lab check, of activation energies in metals. Differences between guests in one metal were off by 0.41 eV, or 148% of their measured size. Differences between metals' self-diffusion were off by 0.50 eV, or 54% of their measured size. Most guests' measurements are of the triple product, which includes segregation, and were compared with the route's top over the guest in the perfect crystal. The median of three of our higher-energy boundaries stood for a polycrystal. Each was taken in its easiest direction, though a real polycrystal needs the harder ones too."], "members": [{"member": "Cu (fcc)", "r²SCAN": -0.9, "PBEsol": -0.98, "RPBE": -0.77}, {"member": "Mo (bcc)", "r²SCAN": -3.0, "PBEsol": -2.79, "RPBE": -2.64}, {"member": "Rh (fcc)", "r²SCAN": -1.68, "PBEsol": -1.95, "RPBE": -1.62}, {"member": "Ir (fcc)", "r²SCAN": -1.57, "PBEsol": -1.94, "RPBE": -1.6}], "agreement": {"margin": 0.05, "all methods": {"on_each_member's_sign": {"agree": 4, "disagree": 0}, "on_each_pair's_order": {"agree": 5, "disagree": 0, "too_close_to_tell": 1}}, "PBEsol against r²SCAN": {"on_each_member's_sign": {"agree": 4, "disagree": 0}, "on_each_pair's_order": {"agree": 5, "disagree": 0, "too_close_to_tell": 1}, "mean_difference": -0.127, "mean_absolute_difference_as_percent_of_the_mean_size": 13.0, "mean_absolute_difference_in_changes_between_members_as_percent_of_their_mean_size": 30.1}, "RPBE against r²SCAN": {"on_each_member's_sign": {"agree": 4, "disagree": 0}, "on_each_pair's_order": {"agree": 5, "disagree": 0, "too_close_to_tell": 1}, "mean_difference": 0.13, "mean_absolute_difference_as_percent_of_the_mean_size": 8.1, "mean_absolute_difference_in_changes_between_members_as_percent_of_their_mean_size": 19.3}}}]}